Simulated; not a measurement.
{"formula": "Ga2SbTe4", "space_group": "P4/nnc", "property": "orbital make-up of the electronic states", "method": {"name": "r²SCAN+rVV10, with Löwdin's projections of the states", "program": "our DFT code", "known_error": "In our tests on 61 crystals, our DFT code and VASP agreed within 0.05 eV on a centre and 1 point on a share nine times in ten, but another choice of orbitals often changes a share by 10 to 60% of itself, and typically moves a centre by 0.1 eV, or by 0.3 for an early metal's d and 0.7 for a metal's p."}, "notes": ["Our DFT code projects the states on free atoms' orbitals, made orthogonal by Löwdin's method, and our own script averages over energy, so counts and shares are approximate.", "A shell's centre is the mean energy of the middle 80% of its filled states, over all its element's atoms, and its marks are the means around their 10% and 90% points. Its count includes its share of the bonds, so a formally empty shell has one too.", "Energies are from the valence-band top, and states are counted down to −17 eV. A shell may have gaps between its marks, so its centre is a mean and needn't be a level. Weight in a distant band can pull a mark far out, and the centre too.", "The shares of the highest filled and the lowest empty state are means over any states that are degenerate with them. Those within 0.3 eV can differ, since a flatter band nearby can outweigh that state.", "The rest of the states lies in shells that aren't named, such as most elements' outer s, or in no orbital, as between the atoms.", "These states are calculated without spin–orbit coupling, which would split Sb 5p and Te 5p.", "The remaining notes are on the crystal's structure and ground state.", "Without spin–orbit coupling, a narrow gap in r²SCAN+rVV10 of a compound of Sb, Te, Hg or Tl can be too wide as well as too narrow."], "values": {"filled_shells": {"Ga 4s": {"electrons_per_atom": 1.2, "centre_eV": -6.9, "lower_mark_eV": -12.2, "upper_mark_eV": -3.8}, "Ga 4p": {"electrons_per_atom": 1.9, "centre_eV": null, "lower_mark_eV": null, "upper_mark_eV": -1.5}, "Sb 5s": {"electrons_per_atom": 1.9, "centre_eV": -8.62, "lower_mark_eV": -11.6, "upper_mark_eV": -2.3}, "Sb 5p": {"electrons_per_atom": 2.8, "centre_eV": -3.05, "lower_mark_eV": null, "upper_mark_eV": -1.4}, "Te 5s": {"electrons_per_atom": 1.8, "centre_eV": -10.87, "lower_mark_eV": -12.3, "upper_mark_eV": -5.8}, "Te 5p": {"electrons_per_atom": 4.2, "centre_eV": -2.48, "lower_mark_eV": -5.5, "upper_mark_eV": -0.7}}, "shares_within_0.3_eV_of_the_valence_band_top_percent": {"Te 5p": 83, "Sb 5s": 7, "Sb 5p": 5, "Ga 4p": 2, "Te 5s": 1, "the rest": 2}, "shares_within_0.3_eV_of_the_conduction_band_bottom_percent": {"Te 5p": 38, "Ga 4s": 30, "Sb 5p": 18, "Ga 4p": 5, "Te 5s": 2, "Sb 5s": 1, "the rest": 5}, "shares_of_the_highest_filled_state_percent": {"Te 5p": 88, "Sb 5s": 5, "Sb 5p": 3, "Ga 4p": 1, "the rest": 2}, "shares_of_the_lowest_empty_state_percent": {"Te 5p": 42, "Ga 4s": 40, "Ga 4p": 4, "Sb 5p": 4, "Te 5s": 4, "the rest": 5}}, "structure": {"origin_choice": 2, "cell": {"a": 8.197, "c": 13.429}, "sites": [["Ga", "4c", 0.25, 0.75, 0.75], ["Ga", "4d", 0.25, 0.75, 0], ["Sb", "4e", 0.25, 0.25, 0.1361], ["Te", "16k", 0.0677, 0.5817, 0.126]], "relaxed_in": "r²SCAN+rVV10", "starting_structure": "a guess, made by putting other elements into another crystal's structure, and relaxing or resizing it with learned potentials"}, "ground_state": {"method": "r²SCAN+rVV10", "program": "our DFT code", "energy_above_hull_meV_per_atom": 3, "magnetic_order": "none"}, "notes_on_the_results": {"notes": ["Part of Ga 4p lies far down, among the s bands, which pull its lower mark down to −11.5 eV, and can pull its centre too, which comes out at −5.08 eV, so neither is given as a value.", "Part of Sb 5p lies far down, among the s bands, which pull its lower mark down to −7.3 eV, so that isn't given as a value."]}, "run_times": {"this_property": ["Our DFT code, r²SCAN+rVV10 single point with density of states (28 atoms, 3×3×3 k-mesh, 245-point k-mesh for the density of states): 52 s on 16 vCPUs (AMD EPYC)."]}}